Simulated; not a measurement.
{"material": "Pmc2₁ InGaN₂(100) [wurtzite (11-20)] on R-3m NaN₃(11-20)", "family": "junctions of semiconductors and insulators", "design": {"substrate": "NaN3", "film": "InGaN2", "fit": 1}, "method": "One abrupt interface between two stoichiometric slabs in vacuum, at 0 K, with the film strained to the substrate. Indices are on the axes of each space group's standard setting. Each crystal was relaxed beforehand in r²SCAN+rVV10 in VASP. The learned potential PET-MAD ranked its faces and endings, and with D3 chose the arrangement, and but for magnetic metals and some other magnets set the film's thinning and inner displacements and each slab's far face, which DFT holds as they are. r²SCAN+rVV10 in our DFT code (PAW, 480 eV, dipole correction) relaxed up to 6 Å on each side of the interface, and the same atoms of each slab alone, for up to three pairs of endings. The values are those of the pair with the highest work of separation less the cost of its two cuts, which is the potential's less what the bare slabs gain in DFT. Band edges are those of the unstrained bulk crystals in HSE06, plus any spin–orbit shift from r²SCAN in VASP, lined up by the atoms' potentials in each slab's middle, and followed to the interface along any field there.", "check_against_measurements": {"summary": "The valence offsets were compared with published measurements on 103 pairs, whatever face was measured, and the conduction offsets on 40, many of them derived from measured gaps. They were 0.91 and 0.93 eV off (root mean square). Half of the valence offsets were within 0.38 eV, but 19 missed by over 1 eV, and the worst by 3.9 eV. Sorted afterwards, those with a face that is said to be made neutral by a partly filled plane, or with a warning of a field, did no better than predicting no change, and those with a gap of over 6 eV were about 1.2 eV off. The work and the dipole are unchecked. About a fifth of the library was added after this comparison: most of its magnets, ordered alloys and semimetals, every crystal of over 24 atoms, and those with Pr, Nd or a noble gas.", "properties": {"valence offset": {"bar": "missed, with a mean error in a change of 0.92 eV, against a bar of 0.35 and 1.76 for predicting no change", "least_change_taken_as_resolved": "0.95 eV"}, "conduction offset": {"bar": "missed, with a mean error in a change of 0.70 eV, against a bar of 0.35 and 1.42 for predicting no change", "least_change_taken_as_resolved": "0.95 eV"}}}, "known_limit": "Our DFT code often warns that a k-mesh, which is shifted off Γ, lacks the crystal's symmetry. For 107 bulk crystals with that warning, the HSE06 gaps were within 0.1 eV of VASP's. Its effect on the slabs is untested.", "warnings": ["Under this face, InGaN₂'s ordered cell has planes with unlike shares of In and Ga, where a random alloy's are alike. So its bare levels and the values belong to this ordering and ending, and needn't be the alloy's.", "InGaN₂ is a small ordered cell, which stands for a crystal whose mixed atoms are usually disordered. Its gap and band edges may differ from a random one's by a few tenths of an eV.", "Nothing tests how far the two crystals would react in time, or whether this interface could be grown. Other faces, endings or oxygen contents can give very different values."], "caution": "Some of these results are doubtful; see the notes after them.", "substrate": {"formula": "NaN3", "space_group": "R-3m", "lattice_lengths_A": [3.551, 3.551, 15.253], "face": "(11-20)", "cells_in_the_ending": 1, "outer_planes_before_relaxing": "NaN₃, NaN₃ at 1.8 Å", "on_the_relaxed_bare_face": "each element's outermost atom lies at a depth of 0.0 Å for N and 0.2 Å for Na", "hse06_gap_eV": 5.24, "r2scan_rvv10_gap_without_spin_orbit_coupling_eV": 4.34, "spin_orbit_coupling_included": false, "bare_ionisation_energy_eV": 5.93, "bare_electron_affinity_eV": 0.69}, "film": {"formula": "InGaN2", "space_group": "Pmc2_1", "lattice_lengths_A": [3.341, 5.848, 5.45], "face": "(100)", "cells_in_the_ending": 1, "outer_planes_before_relaxing": "Ga₂N₂, In₂N₂ at 1.7 Å", "on_the_relaxed_bare_face": "each element's outermost atom lies at a depth of 0.0 Å for N, 0.3 Å for Ga and 1.7 Å for In", "note": "The lattice lengths are the unstrained crystal's, and the bare levels the strained film's.", "hse06_gap_eV": 1.59, "r2scan_rvv10_gap_without_spin_orbit_coupling_eV": 0.82, "spin_orbit_coupling_included": true, "bare_ionisation_energy_eV": 6.71, "bare_electron_affinity_eV": 5.12}, "fit": "2 cells of InGaN₂(100) on 2 of NaN₃(11-20), with [001] along [1-10-1], in 62.5 Å² and 200 atoms; the film is strained by +3.2% and −4.9% in the plane and +0.9% along its normal", "values": {"valence_offset_eV": 1.16, "conduction_offset_eV": -2.48, "work_of_separation_J_per_m2": 0.71, "shortest_distance_across_A": 2.09, "interface_dipole_eV": 1.94, "alignment": "straddling (type I), with the lower conduction edge in InGaN₂ and the higher valence edge in InGaN₂"}, "standard_errors": {}, "definitions": {"valence_offset_eV": "The film's valence edge less the substrate's.", "conduction_offset_eV": "The film's conduction edge less the substrate's.", "work_of_separation_J_per_m2": "The energy to part the interface into two relaxed slabs, with the film still strained.", "shortest_distance_across_A": "The shortest distance between an atom of the substrate and one of the film.", "interface_dipole_eV": "How far joining raises the film's levels against the substrate's, from where a common vacuum level puts them."}, "search": ["the learned potential PET-MAD, with D3's dispersion, relaxed 32 placings of 2 pairs of endings, and has a work of separation of 0.69 J/m² for this one", "NaN₃ ends, before relaxing and in one cell of its face, in NaN₃, NaN₃ at 1.8 Å", "InGaN₂ ends, before relaxing and in one cell of its face, in Ga₂N₂, In₂N₂ at 1.7 Å", "InGaN₂'s indices are on its ordered cell's axes, and its (100) is the (11-20) face of its parent wurtzite"], "other_endings": ["in the same DFT with InGaN₂ ending in In₂N₂, Ga₂N₂ at 1.7 Å, which ranks 0.10 J/m² behind: valence offset +1.88 eV, conduction offset −1.76 eV, dipole +1.46 eV and work of separation 0.61 J/m², with a bare ionisation energy of 5.51 eV for InGaN₂ and N–Na nearest across (its joined cell's furthest atom, of N, moved 1.08 Å)"], "bonding": "shortest distance across 2.09 Å (Ga–N, the film's atom first); contacts within 1.17 times their covalent radii and 0.7 Å of both atoms' shortest: Ga–N 3.2 per nm² at 2.09 Å, N–Na 4.8 per nm² at 2.42–2.74 Å, Ga–Na 3.2 per nm² at 2.74 Å", "structure": {"cell_A": [[5.482, 0.0, 0.0], [0.881, 11.41, 0.0], [0.0, 0.0, 56.0]], "symbols": "Na N N N Na N N N Na N N N Na N N N Na N N N Na N N N Na N N N Na N N N Na N N N Na N N N Na N N N Na N N N Na N N N Na N N N Na N N N Na N N N Na N N N Na N N N Na N N N Na N N N Na N N N Na N N N In In N N Ga Ga N N In In N N Ga Ga N N In In N N Ga Ga N N In In N N Ga Ga N N In In N N Ga Ga N N In In N N Ga Ga N N In In N N Ga Ga N N In In N N Ga Ga N N In In N N Ga Ga N N In In N N Ga Ga N N In In N N Ga Ga N N In In N N Ga Ga N N In In N N Ga Ga N N In In N N Ga Ga N N", "substrate_atoms": 88, "positions_from_the_learned_potential_A": [[3.15, 5.69, 7.32], [1.54, 2.84, 7.15], [2.54, 3.45, 7.17], [0.54, 2.23, 7.13], [4.31, 2.84, 8.85], [5.9, 5.69, 8.98], [3.79, 0.48, 9.0], [4.84, 5.21, 8.96], [3.18, 5.7, 10.76], [1.58, 2.85, 10.72], [2.67, 3.29, 10.73], [0.5, 2.41, 10.7], [4.33, 2.85, 12.52], [0.44, 5.7, 12.52], [3.83, 0.44, 12.52], [4.83, 5.26, 12.52], [3.18, 5.7, 14.3], [1.59, 2.85, 14.3], [2.68, 3.29, 14.3], [0.5, 2.41, 14.3], [4.33, 2.85, 16.07], [0.44, 5.7, 16.07], [3.83, 0.44, 16.07], [4.83, 5.26, 16.07], [3.18, 5.7, 17.85], [1.59, 2.85, 17.85], [2.68, 3.29, 17.85], [0.5, 2.41, 17.85], [4.33, 2.85, 19.62], [0.44, 5.7, 19.62], [3.83, 0.44, 19.62], [4.83, 5.26, 19.62], [3.23, 5.79, 21.36], [1.56, 2.91, 21.45], [2.63, 3.37, 21.43], [0.48, 2.45, 21.47], [4.23, 2.97, 23.17], [0.65, 5.75, 23.13], [4.07, 0.56, 23.25], [5.06, 5.34, 22.92], [0.48, 0.48, 24.74], [1.06, 3.21, 25.07], [1.96, 2.6, 24.66], [5.6, 3.81, 25.47], [6.33, 11.39, 7.32], [4.73, 8.54, 7.15], [5.72, 9.15, 7.17], [3.73, 7.93, 7.13], [2.01, 8.55, 8.85], [3.6, 11.4, 8.98], [1.49, 6.18, 9.0], [2.54, 10.91, 8.96], [6.36, 11.41, 10.76], [4.76, 8.56, 10.72], [5.85, 9.0, 10.73], [3.68, 8.11, 10.7], [2.03, 8.56, 12.52], [3.62, 11.41, 12.52], [1.53, 6.15, 12.52], [2.53, 10.97, 12.52], [0.88, 11.41, 14.3], [4.77, 8.56, 14.3], [5.87, 9.0, 14.3], [3.68, 8.12, 14.3], [2.03, 8.56, 16.07], [3.62, 11.41, 16.07], [1.53, 6.15, 16.07], [2.53, 10.97, 16.07], [0.88, 11.41, 17.85], [4.77, 8.56, 17.85], [5.87, 9.0, 17.85], [3.68, 8.12, 17.85], [2.03, 8.56, 19.62], [3.62, 11.41, 19.62], [1.53, 6.15, 19.62], [2.53, 10.97, 19.62], [0.96, 11.41, 21.39], [4.8, 8.59, 21.5], [5.9, 9.01, 21.61], [3.71, 8.18, 21.39], [2.13, 8.69, 23.38], [3.0, 0.1, 23.15], [1.73, 6.17, 23.33], [2.81, 11.06, 23.03], [3.63, 5.63, 24.81], [5.02, 8.96, 25.1], [6.03, 9.51, 25.42], [4.09, 8.4, 24.72], [3.72, 9.51, 48.75], [0.45, 2.05, 48.73], [5.77, 9.75, 48.83], [2.5, 1.87, 48.87], [0.95, 10.56, 47.2], [2.97, 1.02, 47.21], [2.9, 10.72, 47.21], [4.91, 0.96, 47.21], [3.64, 9.64, 45.5], [0.31, 1.93, 45.49], [5.82, 9.74, 45.49], [2.47, 1.9, 45.5], [0.97, 10.57, 43.82], [2.97, 1.02, 43.82], [2.92, 10.71, 43.82], [4.91, 0.96, 43.82], [3.64, 9.63, 42.13], [0.3, 1.93, 42.13], [5.82, 9.74, 42.13], [2.46, 1.9, 42.13], [0.97, 10.57, 40.45], [2.97, 1.02, 40.45], [2.92, 10.71, 40.45], [4.91, 0.96, 40.45], [3.64, 9.63, 38.76], [0.3, 1.93, 38.76], [5.82, 9.74, 38.76], [2.46, 1.9, 38.76], [0.97, 10.57, 37.07], [2.97, 1.02, 37.07], [2.92, 10.71, 37.07], [4.91, 0.96, 37.07], [3.64, 9.63, 35.39], [0.3, 1.93, 35.39], [5.82, 9.74, 35.39], [2.46, 1.9, 35.39], [0.97, 10.57, 33.7], [2.97, 1.02, 33.7], [2.92, 10.71, 33.7], [4.91, 0.96, 33.7], [3.64, 9.63, 32.02], [0.3, 1.93, 32.02], [5.82, 9.74, 32.02], [2.46, 1.9, 32.01], [0.97, 10.58, 30.35], [2.97, 1.01, 30.36], [2.93, 10.7, 30.33], [4.92, 0.98, 30.3], [3.61, 9.64, 28.58], [0.28, 1.91, 28.52], [5.79, 9.71, 28.71], [2.45, 1.91, 28.67], [1.0, 10.58, 27.14], [3.05, 0.81, 27.21], [2.87, 10.73, 26.91], [4.86, 0.91, 26.86], [3.28, 3.81, 48.75], [0.89, 7.75, 48.73], [5.33, 4.04, 48.83], [2.94, 7.58, 48.87], [0.51, 4.86, 47.2], [3.41, 6.72, 47.21], [2.46, 5.01, 47.21], [5.35, 6.67, 47.21], [3.2, 3.93, 45.5], [0.75, 7.63, 45.49], [5.38, 4.03, 45.49], [2.91, 7.6, 45.5], [0.53, 4.86, 43.82], [3.41, 6.72, 43.82], [2.48, 5.0, 43.82], [5.35, 6.67, 43.82], [3.2, 3.93, 42.13], [0.74, 7.64, 42.13], [5.38, 4.03, 42.13], [2.9, 7.6, 42.13], [0.53, 4.86, 40.45], [3.41, 6.72, 40.45], [2.48, 5.0, 40.45], [5.35, 6.67, 40.45], [3.2, 3.93, 38.76], [0.74, 7.64, 38.76], [5.38, 4.03, 38.76], [2.9, 7.6, 38.76], [0.53, 4.86, 37.07], [3.41, 6.72, 37.07], [2.48, 5.0, 37.07], [5.35, 6.67, 37.07], [3.2, 3.93, 35.39], [0.74, 7.64, 35.39], [5.38, 4.03, 35.39], [2.9, 7.6, 35.39], [0.53, 4.86, 33.7], [3.41, 6.72, 33.7], [2.48, 5.0, 33.7], [5.35, 6.67, 33.7], [3.2, 3.93, 32.02], [0.74, 7.64, 32.02], [5.38, 4.03, 32.02], [2.9, 7.6, 32.01], [0.54, 4.85, 30.34], [3.41, 6.69, 30.4], [2.5, 4.97, 30.31], [5.35, 6.66, 30.33], [3.22, 3.89, 28.57], [0.7, 7.63, 28.58], [5.4, 4.01, 28.67], [2.84, 7.67, 28.79], [0.62, 4.99, 27.12], [3.48, 6.56, 27.42], [2.5, 5.06, 26.92], [5.25, 6.64, 26.95]], "relaxed_positions_A": [[3.15, 5.69, 7.32], [1.54, 2.84, 7.15], [2.54, 3.45, 7.17], [0.54, 2.23, 7.13], [4.31, 2.84, 8.85], [5.9, 5.69, 8.98], [3.79, 0.48, 9.0], [4.84, 5.21, 8.96], [3.18, 5.7, 10.76], [1.58, 2.85, 10.72], [2.67, 3.29, 10.73], [0.5, 2.41, 10.7], [4.33, 2.85, 12.52], [0.44, 5.7, 12.52], [3.83, 0.44, 12.52], [4.83, 5.26, 12.52], [3.18, 5.7, 14.3], [1.59, 2.85, 14.3], [2.68, 3.29, 14.3], [0.5, 2.41, 14.3], [4.33, 2.85, 16.07], [0.44, 5.7, 16.07], [3.83, 0.44, 16.07], [4.83, 5.26, 16.07], [3.18, 5.7, 17.85], [1.59, 2.85, 17.85], [2.68, 3.29, 17.85], [0.5, 2.41, 17.85], [4.33, 2.85, 19.62], [0.44, 5.7, 19.62], [3.83, 0.44, 19.62], [4.83, 5.26, 19.62], [3.23, 5.78, 21.36], [1.54, 2.91, 21.45], [2.62, 3.37, 21.42], [0.47, 2.45, 21.49], [4.18, 2.97, 23.23], [0.7, 5.76, 23.12], [4.09, 0.53, 23.26], [5.1, 5.35, 22.88], [0.51, 0.44, 24.74], [1.05, 3.22, 25.03], [1.94, 2.59, 24.63], [5.6, 3.83, 25.45], [6.33, 11.39, 7.32], [4.73, 8.54, 7.15], [5.72, 9.15, 7.17], [3.73, 7.93, 7.13], [2.01, 8.55, 8.85], [3.6, 11.4, 8.98], [1.49, 6.18, 9.0], [2.54, 10.91, 8.96], [6.36, 11.41, 10.76], [4.76, 8.56, 10.72], [5.85, 9.0, 10.73], [3.68, 8.11, 10.7], [2.03, 8.56, 12.52], [3.62, 11.41, 12.52], [1.53, 6.15, 12.52], [2.53, 10.97, 12.52], [0.88, 11.41, 14.3], [4.77, 8.56, 14.3], [5.87, 9.0, 14.3], [3.68, 8.12, 14.3], [2.03, 8.56, 16.07], [3.62, 11.41, 16.07], [1.53, 6.15, 16.07], [2.53, 10.97, 16.07], [0.88, 11.41, 17.85], [4.77, 8.56, 17.85], [5.87, 9.0, 17.85], [3.68, 8.12, 17.85], [2.03, 8.56, 19.62], [3.62, 11.41, 19.62], [1.53, 6.15, 19.62], [2.53, 10.97, 19.62], [0.96, 11.41, 21.39], [4.81, 8.59, 21.48], [5.91, 9.0, 21.6], [3.72, 8.18, 21.36], [2.14, 8.69, 23.37], [3.01, 0.09, 23.13], [1.77, 6.17, 23.35], [2.81, 11.06, 23.0], [3.73, 5.75, 24.82], [5.05, 8.94, 25.05], [6.04, 9.5, 25.41], [4.14, 8.36, 24.66], [3.71, 9.51, 48.74], [0.43, 2.04, 48.73], [5.76, 9.74, 48.82], [2.48, 1.87, 48.86], [0.93, 10.56, 47.19], [2.96, 1.01, 47.2], [2.89, 10.71, 47.2], [4.9, 0.96, 47.21], [3.62, 9.63, 45.49], [0.29, 1.92, 45.49], [5.8, 9.73, 45.48], [2.46, 1.89, 45.49], [0.96, 10.56, 43.81], [2.95, 1.01, 43.81], [2.91, 10.7, 43.81], [4.89, 0.96, 43.81], [3.62, 9.62, 42.13], [0.29, 1.92, 42.13], [5.8, 9.73, 42.13], [2.44, 1.89, 42.13], [0.96, 10.56, 40.44], [2.95, 1.01, 40.44], [2.91, 10.7, 40.44], [4.89, 0.96, 40.44], [3.62, 9.62, 38.75], [0.29, 1.92, 38.75], [5.8, 9.73, 38.75], [2.44, 1.89, 38.75], [0.96, 10.56, 37.07], [2.95, 1.01, 37.07], [2.91, 10.7, 37.07], [4.89, 0.96, 37.07], [3.62, 9.62, 35.38], [0.29, 1.92, 35.38], [5.8, 9.73, 35.38], [2.44, 1.89, 35.38], [0.96, 10.56, 33.7], [2.95, 1.01, 33.7], [2.91, 10.7, 33.69], [4.89, 0.96, 33.7], [3.62, 9.62, 32.01], [0.29, 1.92, 32.01], [5.8, 9.73, 32.01], [2.44, 1.89, 32.01], [0.96, 10.58, 30.35], [2.96, 1.0, 30.35], [2.91, 10.7, 30.32], [4.9, 0.98, 30.29], [3.6, 9.63, 28.58], [0.28, 1.9, 28.51], [5.78, 9.71, 28.71], [2.44, 1.89, 28.66], [1.01, 10.58, 27.14], [3.05, 0.79, 27.21], [2.88, 10.7, 26.88], [4.86, 0.9, 26.84], [3.27, 3.8, 48.74], [0.87, 7.74, 48.73], [5.32, 4.03, 48.82], [2.92, 7.57, 48.86], [0.49, 4.85, 47.19], [3.4, 6.72, 47.2], [2.45, 5.01, 47.2], [5.34, 6.66, 47.21], [3.18, 3.92, 45.49], [0.74, 7.62, 45.49], [5.36, 4.03, 45.48], [2.9, 7.59, 45.49], [0.51, 4.86, 43.81], [3.39, 6.72, 43.81], [2.47, 4.99, 43.81], [5.33, 6.66, 43.81], [3.18, 3.92, 42.13], [0.73, 7.63, 42.13], [5.36, 4.02, 42.13], [2.89, 7.6, 42.13], [0.51, 4.86, 40.44], [3.39, 6.72, 40.44], [2.47, 4.99, 40.44], [5.33, 6.66, 40.44], [3.18, 3.92, 38.75], [0.73, 7.63, 38.75], [5.36, 4.02, 38.75], [2.89, 7.6, 38.75], [0.51, 4.86, 37.07], [3.39, 6.72, 37.07], [2.47, 4.99, 37.07], [5.33, 6.66, 37.07], [3.18, 3.92, 35.38], [0.73, 7.63, 35.38], [5.36, 4.02, 35.38], [2.89, 7.6, 35.38], [0.51, 4.86, 33.7], [3.39, 6.72, 33.7], [2.47, 4.99, 33.69], [5.33, 6.66, 33.7], [3.18, 3.92, 32.01], [0.73, 7.63, 32.01], [5.36, 4.02, 32.01], [2.89, 7.6, 32.01], [0.53, 4.85, 30.33], [3.4, 6.68, 30.4], [2.49, 4.96, 30.29], [5.34, 6.65, 30.32], [3.21, 3.88, 28.56], [0.69, 7.62, 28.58], [5.39, 4.0, 28.66], [2.83, 7.66, 28.79], [0.62, 4.99, 27.11], [3.47, 6.54, 27.43], [2.5, 5.05, 26.9], [5.24, 6.64, 26.93]], "largest_force_eV_per_A": 0.039}, "notes_on_the_results": {"warnings": ["The joined cell has rearranged, moving an atom of N in NaN₃ by 1.5 Å, and another search could end elsewhere."]}, "run_times": ["structure search with the learned potential PET-MAD and D3 (200 atoms): 1,237 s on 16 vCPUs (AMD EPYC).", "r²SCAN+rVV10 potentials and edges of a bulk crystal in our DFT code, 2 runs (4 to 8 atoms): 3 to 4 s each on 16 vCPUs (AMD EPYC).", "HSE06 band edges of a bulk crystal in our DFT code, 2 runs (4 to 8 atoms): 7 to 22 s each on 16 vCPUs (AMD EPYC).", "r²SCAN+rVV10 relaxation of a slab in our DFT code, 5 runs (88 to 200 atoms): 60 to 547 s each on 16 vCPUs (Intel Xeon).", "r²SCAN+rVV10 single point of a slab in our DFT code, 5 runs (88 to 200 atoms): 45 to 377 s each on 16 vCPUs (Intel Xeon)."]}